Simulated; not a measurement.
{"formula": "Ba4Bi2O9", "space_group": "P-1", "property": "phonon spectrum", "method": {"name": "harmonic phonons by finite displacements in r²SCAN", "program": "Our DFT code for the forces and phonopy 4.13 for the interpolation, with our own scripts for the force constants and sums", "known_error": "In our tests of r²SCAN, 11 of 136 crystals with a measured structure had an imaginary mode, and in 7 crystals whose lowest mode was at 20i to 73i cm⁻¹, VASP's lay within 9 cm⁻¹ of it."}, "notes": ["The LO–TO splitting is from Born charges and ε∞ found by perturbation theory in our DFT code with r²SCAN.", "The optical frequencies at Γ are without the shift of the longitudinal modes.", "The zone's boundary is listed only where a wave doubles the cell.", "A negative frequency is an imaginary one.", "Wavevectors q are in the reciprocal axes of the conventional cell.", "The vibrations are calculated without spin–orbit coupling, which can shift them with such heavy atoms.", "The remaining notes are on the crystal's structure and ground state.", "The gap in r²SCAN is typically 20 to 30% too narrow, by our tests."], "caution": "Some of these results are doubtful; see the notes after them.", "values": {"has_imaginary_modes": null, "highest_frequency_cm-1": 647, "optical_frequencies_at_gamma_cm-1": [36, 49, 53, 54, 58, 59, 65, 67, 74, 74, 79, 80, 82, 83, 88, 89, 90, 92, 98, 100, 102, 106, 107, 111, 117, 117, 121, 128, 132, 132, 134, 138, 142, 145, 149, 152, 153, 167, 179, 183, 184, 186, 194, 198, 202, 211, 221, 223, 233, 238, 238, 244, 245, 256, 258, 270, 279, 279, 286, 291, 295, 299, 310, 324, 335, 348, 350, 367, 371, 421, 433, 439, 456, 477, 496, 528, 550, 553, 553, 556, 560, 597, 598, 606, 623, 629, 636], "highest_longitudinal_frequency_at_gamma_cm-1": 641, "frequencies_at_zone_boundary_cm-1": {"q = (1/2, 1/2, 0)": [-11, 23, 43, 46, 48, 52, 52, 59, 66, 66, 69, 70, 71, 72, 76, 77, 78, 81, 85, 91, 93, 98, 104, 106, 110, 112, 115, 116, 126, 126, 128, 129, 132, 139, 139, 145, 145, 151, 155, 157, 163, 170, 181, 181, 188, 190, 204, 210, 212, 219, 229, 230, 239, 241, 248, 254, 267, 270, 275, 277, 281, 284, 292, 301, 315, 318, 348, 354, 359, 360, 371, 373, 418, 438, 447, 455, 478, 505, 533, 547, 549, 551, 563, 577, 583, 606, 624, 628, 639, 639], "q = (0, 0, 1/2)": [10, 33, 39, 43, 44, 55, 58, 60, 63, 66, 69, 73, 76, 78, 82, 83, 83, 85, 87, 90, 91, 96, 99, 99, 102, 105, 115, 118, 118, 122, 123, 126, 136, 138, 138, 140, 148, 149, 155, 159, 162, 176, 182, 183, 193, 195, 199, 208, 212, 219, 224, 234, 236, 243, 244, 251, 256, 268, 273, 277, 285, 292, 292, 306, 313, 323, 338, 339, 349, 353, 365, 369, 420, 434, 439, 461, 488, 496, 541, 550, 554, 555, 559, 592, 596, 600, 605, 623, 637, 637], "q = (1/2, 0, 1/2)": [13, 43, 46, 51, 56, 56, 59, 60, 62, 66, 68, 70, 73, 74, 77, 79, 81, 82, 82, 87, 88, 90, 96, 98, 100, 106, 111, 118, 120, 122, 123, 127, 128, 135, 140, 142, 144, 154, 158, 160, 165, 174, 179, 183, 193, 194, 203, 209, 218, 229, 233, 236, 240, 243, 247, 265, 266, 270, 271, 273, 286, 286, 290, 303, 303, 322, 350, 356, 357, 361, 367, 371, 425, 439, 442, 458, 480, 505, 534, 551, 552, 560, 562, 596, 597, 598, 608, 625, 629, 636], "q = (0, 1/2, 0)": [19, 31, 44, 46, 48, 49, 54, 61, 62, 68, 68, 75, 76, 76, 79, 80, 85, 87, 91, 93, 98, 100, 100, 108, 108, 110, 112, 120, 121, 122, 130, 131, 132, 134, 140, 141, 144, 146, 154, 157, 166, 176, 180, 182, 191, 192, 196, 208, 211, 219, 226, 229, 230, 244, 248, 259, 265, 265, 274, 276, 277, 296, 297, 306, 313, 324, 335, 338, 347, 347, 369, 372, 418, 426, 454, 457, 479, 497, 531, 549, 550, 555, 558, 563, 576, 606, 625, 630, 643, 644], "q = (1/2, 0, 0)": [22, 23, 30, 46, 50, 58, 60, 61, 64, 65, 69, 70, 74, 77, 79, 79, 83, 84, 85, 88, 90, 93, 97, 97, 104, 106, 108, 115, 117, 117, 123, 130, 130, 134, 135, 144, 145, 153, 160, 161, 164, 171, 181, 184, 195, 196, 206, 212, 218, 222, 230, 232, 244, 248, 254, 258, 261, 267, 271, 280, 280, 286, 289, 298, 319, 321, 347, 354, 356, 359, 369, 374, 426, 439, 443, 454, 481, 505, 530, 550, 555, 558, 563, 596, 596, 608, 609, 618, 630, 635], "q = (1/2, 1/2, 1/2)": [26, 34, 39, 51, 52, 55, 55, 58, 60, 62, 67, 68, 69, 71, 79, 81, 83, 84, 85, 88, 90, 95, 98, 98, 105, 107, 122, 124, 126, 127, 130, 131, 137, 139, 140, 142, 143, 146, 155, 159, 161, 165, 181, 184, 189, 190, 202, 211, 212, 221, 227, 229, 240, 242, 251, 255, 264, 268, 276, 277, 286, 287, 292, 300, 306, 318, 351, 359, 359, 362, 370, 370, 418, 438, 448, 454, 478, 506, 531, 548, 551, 552, 561, 580, 581, 606, 624, 628, 635, 644], "q = (0, 1/2, 1/2)": [30, 31, 41, 45, 48, 56, 59, 59, 63, 67, 67, 71, 75, 78, 80, 82, 83, 84, 85, 91, 96, 103, 106, 107, 110, 115, 115, 121, 122, 124, 124, 128, 128, 129, 132, 140, 142, 147, 156, 162, 162, 177, 180, 180, 190, 194, 195, 205, 209, 223, 225, 232, 232, 245, 246, 247, 260, 269, 272, 276, 283, 295, 298, 302, 320, 325, 334, 335, 353, 354, 366, 376, 418, 428, 451, 464, 475, 496, 530, 546, 553, 554, 555, 568, 573, 606, 622, 632, 640, 647]}, "dispersion_cm-1": {"(ζ, 0, 0)": {"ζ = 0": [0, 0, 0, 36, 49, 53, 54, 58, 60, 65, 68, 74, 74, 79, 80, 82, 83, 88, 89, 90, 92, 99, 100, 102, 106, 107, 117, 117, 118, 121, 130, 132, 134, 138, 141, 145, 147, 149, 152, 154, 167, 182, 184, 186, 186, 194, 198, 202, 215, 221, 223, 237, 238, 240, 245, 256, 258, 269, 276, 279, 286, 287, 295, 299, 310, 324, 335, 339, 350, 351, 369, 371, 421, 433, 440, 457, 484, 496, 540, 550, 553, 556, 560, 592, 597, 606, 608, 624, 630, 636], "ζ = 1/4*": [24, 27, 36, 44, 47, 54, 55, 59, 62, 65, 71, 71, 74, 75, 76, 79, 83, 84, 89, 91, 92, 94, 97, 102, 104, 105, 109, 111, 120, 123, 124, 133, 134, 136, 138, 143, 146, 151, 154, 157, 167, 176, 180, 186, 195, 197, 202, 207, 218, 219, 229, 233, 243, 244, 248, 257, 260, 269, 275, 281, 283, 286, 290, 293, 316, 330, 339, 343, 353, 355, 370, 373, 428, 432, 440, 458, 481, 499, 538, 550, 553, 558, 561, 594, 597, 606, 610, 622, 629, 636], "ζ = 1/2": [22, 23, 30, 46, 50, 58, 60, 61, 64, 65, 69, 70, 74, 77, 79, 79, 83, 84, 85, 88, 90, 93, 97, 97, 104, 106, 108, 115, 117, 117, 123, 130, 130, 134, 135, 144, 145, 153, 160, 161, 164, 171, 181, 184, 195, 196, 206, 212, 218, 222, 230, 232, 244, 248, 254, 258, 261, 267, 271, 280, 280, 286, 289, 298, 319, 321, 347, 354, 356, 359, 369, 374, 426, 439, 443, 454, 481, 505, 530, 550, 555, 558, 563, 596, 596, 608, 609, 618, 630, 635]}, "(0, ζ, 0)": {"ζ = 0": [0, 0, 0, 36, 49, 53, 54, 58, 59, 65, 69, 74, 74, 79, 80, 82, 84, 89, 89, 90, 95, 99, 100, 106, 106, 108, 113, 117, 117, 121, 130, 132, 133, 135, 138, 145, 147, 149, 153, 159, 167, 179, 184, 184, 186, 198, 202, 204, 212, 223, 232, 237, 238, 243, 245, 254, 258, 270, 279, 279, 286, 291, 294, 299, 310, 324, 325, 335, 350, 353, 368, 371, 421, 433, 452, 457, 484, 496, 530, 550, 553, 555, 558, 560, 597, 606, 622, 629, 636, 637], "ζ = 1/4*": [16, 23, 33, 40, 46, 55, 57, 59, 63, 64, 69, 72, 73, 76, 79, 81, 83, 87, 93, 94, 96, 101, 103, 107, 107, 111, 113, 115, 118, 121, 128, 131, 133, 136, 139, 142, 144, 149, 154, 159, 167, 178, 179, 183, 188, 197, 200, 205, 211, 221, 229, 231, 238, 240, 246, 258, 262, 271, 274, 277, 280, 294, 298, 301, 313, 325, 330, 334, 347, 353, 369, 371, 420, 429, 455, 456, 482, 496, 531, 549, 551, 555, 559, 561, 586, 606, 625, 630, 638, 642], "ζ = 1/2": [19, 31, 44, 46, 48, 49, 54, 61, 62, 68, 68, 75, 76, 76, 79, 80, 85, 87, 91, 93, 98, 100, 100, 108, 108, 110, 112, 120, 121, 122, 130, 131, 132, 134, 140, 141, 144, 146, 154, 157, 166, 176, 180, 182, 191, 192, 196, 208, 211, 219, 226, 229, 230, 244, 248, 259, 265, 265, 274, 276, 277, 296, 297, 306, 313, 324, 335, 338, 347, 347, 369, 372, 418, 426, 454, 457, 479, 497, 531, 549, 550, 555, 558, 563, 576, 606, 625, 630, 643, 644]}, "(0, 0, ζ)": {"ζ = 0": [0, 0, 0, 36, 49, 53, 54, 58, 59, 65, 67, 74, 76, 79, 80, 82, 83, 89, 90, 90, 94, 100, 100, 102, 106, 107, 111, 117, 117, 122, 131, 132, 132, 138, 142, 145, 147, 149, 152, 158, 167, 179, 184, 184, 186, 194, 198, 202, 211, 222, 223, 233, 238, 244, 245, 253, 258, 269, 275, 279, 286, 286, 291, 298, 310, 324, 335, 344, 348, 350, 367, 371, 421, 433, 439, 460, 488, 496, 542, 550, 553, 554, 560, 590, 597, 599, 606, 624, 636, 637], "ζ = 1/4*": [10, 19, 29, 46, 48, 50, 53, 60, 62, 65, 68, 71, 77, 79, 80, 82, 82, 84, 90, 91, 95, 97, 100, 101, 105, 109, 112, 115, 118, 123, 125, 129, 135, 138, 139, 143, 147, 151, 153, 158, 164, 178, 183, 183, 189, 195, 199, 205, 213, 220, 224, 235, 236, 243, 245, 252, 257, 269, 274, 279, 284, 290, 292, 302, 312, 323, 335, 343, 348, 351, 366, 370, 421, 434, 439, 461, 488, 496, 541, 551, 552, 555, 559, 591, 596, 599, 606, 624, 637, 637], "ζ = 1/2": [10, 33, 39, 43, 44, 55, 58, 60, 63, 66, 69, 73, 76, 78, 82, 83, 83, 85, 87, 90, 91, 96, 99, 99, 102, 105, 115, 118, 118, 122, 123, 126, 136, 138, 138, 140, 148, 149, 155, 159, 162, 176, 182, 183, 193, 195, 199, 208, 212, 219, 224, 234, 236, 243, 244, 251, 256, 268, 273, 277, 285, 292, 292, 306, 313, 323, 338, 339, 349, 353, 365, 369, 420, 434, 439, 461, 488, 496, 541, 550, 554, 555, 559, 592, 596, 600, 605, 623, 637, 637]}}, "density_of_states": {"bin_width_cm-1": 40, "percent_of_modes": [3, 14, 14, 12, 7, 8, 8, 6, 5, 2, 2, 3, 1, 5, 3, 5, 1], "percent_imaginary": "<0.1"}, "mean_frequency_cm-1": null, "zero_point_energy_meV_per_atom": null, "vibrational_entropy_J_per_K_mol_atoms": null, "isochoric_heat_capacity_J_per_K_mol_atoms": null}, "structure": {"cell": {"a": 6.242, "b": 8.797, "c": 11.012, "alpha": 113.94, "beta": 105.86, "gamma": 90.93}, "sites": [["Ba", "2i", 0.151, 0.3879, 0.3097], ["Ba", "2i", 0.1507, 0.9104, 0.3111], ["Ba", "2i", 0.3263, 0.3265, 0.6594], ["Ba", "2i", 0.4948, 0.7435, 0.9952], ["Bi", "1a", 0, 0, 0], ["Bi", "1c", 0, 0.5, 0], ["Bi", "2i", 0.3484, 0.8445, 0.6771], ["O", "2i", 0.0547, 0.7604, 1.0048], ["O", "2i", 0.0675, 0.8115, 0.5141], ["O", "2i", 0.1261, 0.9347, 0.8263], ["O", "2i", 0.2238, 0.425, 0.8883], ["O", "2i", 0.2553, 0.5732, 0.1871], ["O", "2i", 0.2858, 0.6229, 0.687], ["O", "2i", 0.3267, 0.112, 0.1364], ["O", "2i", 0.4318, 0.2324, 0.4375], ["O", "2i", 0.4349, 0.0906, 0.7291]], "relaxed_in": "r²SCAN", "starting_structure": "a guess, made by putting other elements into another crystal's structure, and relaxing or resizing it with learned potentials"}, "ground_state": {"method": "r²SCAN", "program": "our DFT code", "energy_above_hull_meV_per_atom": 0, "magnetic_order": "none"}, "notes_on_the_results": {"notes": ["The force constants are from frozen waves at 8 distinct wavevectors, on a superlattice that is at least 12 Å across. One more wave was calculated, where the interpolation was imaginary.", "It isn't settled whether any mode is imaginary. The lowest calculated mode is 11i cm⁻¹ at q = (1/2, 1/2, 0). That mode's stiffness is within the calculation's noise of zero. It has 53% of its kinetic energy on Ba and 39% on O. O moves furthest.", "The sums over the modes don't count as values, since they need every mode to be real, which is in doubt. With every imaginary mode taken as a real one of the same size, the sums over the zone give a mean frequency of 244 cm⁻¹, a zero-point energy of 45.3 meV per atom, and at 298 K an entropy of 30.0 and a heat capacity of 21.5 J/(K·mol of atoms). The lowest gap in the spectrum runs from 376 to 418 cm⁻¹.", "The dispersion's lines are in the reciprocal axes of the conventional cell, and run from Γ up to the wave that doubles the primitive cell. A point with * is interpolated, which is least sure for the lowest branches, and can make a real mode imaginary. At ζ = 0 the longitudinal modes have their shift for that direction. Here the interpolation may well make the lowest modes too soft."]}, "run_times": {"this_property": ["Our DFT code, r²SCAN single point, 467 runs: from 18 s (30 atoms, 64 k-points) to 9.8 min (150 atoms, 12 k-points) on 16 vCPUs, summing to 13 h.", "Our DFT code, r²SCAN DFPT permittivity and Born charges with their ground state (30 atoms, 48 k-points, further k-points of its own for the field's response): 2.6 min on 16 vCPUs (Intel Xeon).", "phonopy, phonon spectrum and thermal properties from given force constants (30 atoms): 14 s on 4 vCPUs (AMD EPYC).", "phonopy, phonon density of states from given force constants (30 atoms): 6 s on 4 vCPUs (AMD EPYC).", "phonopy, phonon dispersion from given force constants (30 atoms): 2 s on 4 vCPUs (AMD EPYC).", "Together these used 208 vCPU-hours."]}}